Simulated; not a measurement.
{"property": "nucleation of a metal on a surface: a small cluster, flat against heaped", "metal": "Sn", "atoms": 6, "substrate": "bare β-Si₃N₄(0001)", "series": ["Sn clusters on bare β-Si₃N₄(0001), by the number of atoms", "Clusters of 6 atoms on bare β-Si₃N₄(0001), by the metal", "Clusters of 6 Sn atoms, by the substrate"], "slab": "The slab was cut from the bulk crystal, with five atomic planes. Its lowest layers are held at the bulk's places, and their cut bonds are capped with H. Its top was annealed with the learned potential PET-MAD-S 1.6, and r²SCAN+rVV10 then chose among several forms. Its cell has 123 atoms. This is the cleaved face, whose threefold Si and twofold N atoms have states in the gap. The crystal's own narrow channels run straight through the slab, to its held back. So a structure in which the slab's atoms have moved far can count some of that gain as binding.", "method": "Plane-wave PAW DFT, with a dipole correction, a 2×2 k-mesh and 0.03 eV of Gaussian smearing, from which the energies are extrapolated to none. r²SCAN+rVV10 (cutoff 510 eV) chose the structures. PBEsol (510 eV) and rev-vdW-DF2 (510 eV) relaxed those again wherever they give a value, with no wider search. All are on r²SCAN+rVV10's lattice. HSE06+D3(BJ) (510 eV) gives single points on r²SCAN+rVV10's structures. In the DFT code each final energy had a search for lower electronic states with collinear spins, which doesn't try every magnetic order. There is no spin–orbit, zero-point or thermal term, and no vibrations were calculated. The free atom is in each method's lowest state, which needn't be the real atom's.", "search": "The learned potentials PET-MAD-S v1.6.0 and PET-OMat-S v1.0.0 (with D3) and a third one relaxed 530 random, grown and altered starts, and any that split or came within 4.3 Å of its periodic image was dropped. r²SCAN+rVV10 at 450 eV on a 1×1 k-mesh shifted off Γ began to relax 18 of their low structures, and went on with 2, of which 2 had the full settings. A potential also chose some of the relaxations' steps, but every structure here ends on DFT's own forces (at most 0.06 eV/Å, or 0.08 in the other relaxed methods).", "definitions": "A cluster is heaped if an atom sits on top of others, or stands over 1.2 Å above one and clearly further from the slab, so an upright one counts. Any other is called flat, and can be tilted, puckered or even three-dimensional. Either may be a saddle. One under which a bond of the slab has parted counts apart, as reacted. Reactions, alloying and defects weren't searched for. But for their difference, the energies are of the lower of flat and heaped, and a positive binding is a gain.", "known_errors": "This method missed our own marks against measurements. In r²SCAN+rVV10, dimers' binding on metals had a median error of 47% (0.09 eV; always guessing the measured median gives 34%), too strong in 6 of 14, with the right sign in 10 of 11 changes over 0.1 eV. Lone atoms' binding, nearly all on metals, had a median error of 26% (0.53 eV; always guessing the measured median gives 15%), too strong in 21 of 26, with the right sign in 48 of 62 changes over 0.1 eV. Whether the flat cluster of six is the lower gave the observed wetting in 50 of 59 pairs, and wrongly said 'wets' in 9 and 'does not wet' in 0, while guessing that metals alone are wetted gets 50. No nitride, silica or passivated face was among these. A search of twice the effort from another seed, on 25 random pairs of this sort, ended over 0.1 eV lower for 8 of 129 structures and as much higher for 1 (by at most 1.2 eV, or 11% of that one's binding against free atoms). It found 6 forms that the first hadn't, and missed 3. With a denser mesh (and a metal one layer thicker) or a wider sheet, the binding per atom of 12 clusters of four against free atoms moved by at most 0.09 eV (2%). Heaped less flat moved by at most 0.11 eV (10% of its mean size), but for one case whose new search missed the lowest heap, by 2.0 eV.", "doubts": ["Some of these results are doubtful; see the notes after them."], "energies_eV": {"heaped less flat, for the whole cluster (positive if flat is lower)": {"r²SCAN+rVV10": 1.7, "PBEsol": 1.65, "rev-vdW-DF2": 1.82, "HSE06+D3(BJ)": 1.88}, "binding per atom, against lone adatoms": {"r²SCAN+rVV10": 0.49, "PBEsol": 0.47, "rev-vdW-DF2": 0.39, "HSE06+D3(BJ)": 0.49}, "binding of the last atom, against a lone adatom": {"r²SCAN+rVV10": 0.82, "PBEsol": 0.8, "rev-vdW-DF2": 0.7}, "binding per atom, against free atoms": {"r²SCAN+rVV10": 4.49, "PBEsol": 4.6, "rev-vdW-DF2": 4.42, "HSE06+D3(BJ)": 4.63}, "binding against two clusters, of 4 and 2 atoms": {"r²SCAN+rVV10": 0.85, "PBEsol": 0.86, "HSE06+D3(BJ)": 0.87}, "binding against two clusters, of 3 and 3 atoms": {"r²SCAN+rVV10": 0.48, "PBEsol": 0.48, "rev-vdW-DF2": 0.41}}, "agreement_on_the_sign": {"heaped less flat, for the whole cluster (positive if flat is lower)": "all 4 methods agree", "binding per atom, against lone adatoms": "all 4 methods agree"}, "structures_in_r²SCAN+rVV10": {"surface_cell_ang": [[13.16, 0.0], [-6.58, 11.4]], "flat": {"shape": "planar", "raised_atoms": 0, "distances_between_neighbours_ang": [3.34, 3.34, 3.35, 3.74, 3.74, 3.75], "each_atom's_nearest_in_the_slab_ang": ["N 2.25, N 2.57", "N 2.25, N 2.57", "N 2.17", "N 2.17", "N 2.17", "N 2.25, N 2.57"], "heights_over_the_clean_slab's_highest_atom_but_H_ang": [1.05, 1.05, 1.55, 1.55, 1.55, 1.05], "largest_move_of_a_slab_atom_but_H_ang": 0.42, "bader_charge_e": 4.17, "atoms'_Hirshfeld_moments_muB": [0.0, 0.0, 0.0, 0.0, 0.0, 0.0], "moment_of_the_cell_muB": 0.0, "highest_filled_and_lowest_empty_level_on_the_mesh_from_the_vacuum_eV": [-4.78, -3.61], "binding_within_the_cluster_lifted_off_and_frozen_eV": 6.97, "binding_of_that_frozen_cluster_to_the_slab_eV": 19.99, "distance_to_its_periodic_image_ang": 5.6, "atoms_from_its_middle_ang": ["Sn 5.41 0.75 -0.25", "Sn -2.05 -5.06 -0.25", "Sn 2.16 0.17 0.25", "Sn -0.93 -1.95 0.25", "Sn -1.23 1.78 0.25", "Sn -3.36 4.31 -0.25"], "nearest_slab_atoms_ang": ["N -0.18 2.34 -1.56", "N -1.94 -1.32 -1.56", "N 2.13 -1.02 -1.56", "N -4.43 2.84 -1.57", "N -0.24 -5.26 -1.57", "N 4.67 2.42 -1.57", "N -4.28 -4.86 -1.52", "N 6.34 -1.28 -1.52", "N -2.07 6.13 -1.52", "Si 1.07 -2.39 -1.49", "Si -2.60 0.27 -1.49", "Si 1.53 2.12 -1.49", "Si -5.15 5.93 -1.49", "Si 7.71 1.49 -1.49", "Si -2.56 -7.42 -1.49", "Si -1.13 -5.22 -3.02", "N -2.18 -3.81 -2.89", "Si 5.08 1.64 -3.02", "Si -3.96 3.58 -3.02", "N 4.39 0.02 -2.90", "N -2.21 3.79 -2.89", "N -2.18 -6.60 -3.03", "N 6.81 1.41 -3.03", "N -4.63 5.19 -3.03", "Si -1.49 -2.19 -2.97", "Si 2.64 -0.20 -2.97", "Si -1.15 2.38 -2.97"]}, "heaped": {"shape": "three-dimensional", "raised_atoms": 1, "distances_between_neighbours_ang": [2.93, 2.93, 2.93, 3.18, 3.37, 3.73], "each_atom's_nearest_in_the_slab_ang": ["N 2.17", "N 2.18", "N 2.37, N 2.45, Si 2.70", "N 4.31", "N 2.16", "N 2.24, N 2.55"], "heights_over_the_clean_slab's_highest_atom_but_H_ang": [1.48, 1.51, 1.12, 3.4, 1.47, 1.03], "largest_move_of_a_slab_atom_but_H_ang": 0.41, "bader_charge_e": 3.2, "atoms'_Hirshfeld_moments_muB": [0.3, -0.1, -0.1, 0.0, 0.0, 0.0], "moment_of_the_cell_muB": 0.0, "highest_filled_and_lowest_empty_level_on_the_mesh_from_the_vacuum_eV": [-4.22, -3.56], "binding_within_the_cluster_lifted_off_and_frozen_eV": 9.58, "binding_of_that_frozen_cluster_to_the_slab_eV": 15.69, "distance_to_its_periodic_image_ang": 5.7, "atoms_from_its_middle_ang": ["Sn -1.86 2.43 -0.18", "Sn -1.47 -1.28 -0.16", "Sn -2.79 -4.36 -0.55", "Sn -0.46 0.72 1.73", "Sn 1.73 1.02 -0.20", "Sn 4.85 1.46 -0.64"], "nearest_slab_atoms_ang": ["N 1.62 -0.29 -1.91", "N -0.74 3.08 -1.92", "N -2.57 -0.64 -1.92", "N 4.10 3.13 -1.93", "N -0.85 -4.49 -1.92", "N -4.84 -4.14 -1.88", "N 5.76 -0.57 -1.88", "Si -3.20 0.96 -1.88", "Si 0.52 -1.59 -1.84", "Si 0.95 2.87 -1.89", "Si -3.12 -6.71 -1.85", "Si 7.16 2.24 -1.88", "N 3.83 0.75 -3.27", "Si 4.52 2.36 -3.39", "N -2.75 -3.08 -3.28", "Si -1.74 -4.50 -3.39", "N 6.23 2.11 -3.40", "Si 2.10 0.53 -3.34", "Si -1.73 3.14 -3.32", "N -2.75 -5.89 -3.39", "Si -2.07 -1.47 -3.33", "N -2.77 1.75 -3.38", "N 1.43 2.13 -3.40"]}}, "states_in_HSE06+D3(BJ)": {"flat": {"moment_of_the_cell_muB": 0.0, "highest_filled_and_lowest_empty_level_on_the_mesh_from_the_vacuum_eV": [-4.98, -3.44]}, "heaped": {"moment_of_the_cell_muB": 0.0, "highest_filled_and_lowest_empty_level_on_the_mesh_from_the_vacuum_eV": [-4.27, -3.38]}, "clean slab": {"band_edges_from_the_vacuum_on_a_3x3_mesh_through_Gamma_eV": [-6.75, -3.02]}, "D3's_part_of_heaped_less_flat_which_can_jump_with_coordination_eV": 0.27}, "lone_adatom": {"binding_against_the_free_atom_eV": {"r²SCAN+rVV10": 4.01, "PBEsol": 4.13, "rev-vdW-DF2": 4.03, "HSE06+D3(BJ)": 4.14}, "in_r²SCAN+rVV10": {"each_atom's_nearest_in_the_slab_ang": ["N 2.42, N 2.48, Si 2.67"], "heights_over_the_clean_slab's_highest_atom_but_H_ang": [1.2], "largest_move_of_a_slab_atom_but_H_ang": 0.42, "bader_charge_e": 0.84, "atoms'_Hirshfeld_moments_muB": [0.0], "moment_of_the_cell_muB": 0.0, "highest_filled_and_lowest_empty_level_on_the_mesh_from_the_vacuum_eV": [-5.18, -3.42]}}, "free_atom's_unpaired_electrons": {"r²SCAN+rVV10": 2.0, "PBEsol": 2.0, "rev-vdW-DF2": 2.0, "HSE06+D3(BJ)": 2.0}, "clean_slab_in_r²SCAN+rVV10": {"band_edges_from_the_vacuum_on_a_3x3_mesh_through_Gamma_eV": [-6.19, -3.34]}, "other_runs": "Those of the lone adatom, the clean slab and the other references are in this pair's record of two atoms, and each smaller cluster's in its own.", "notes_on_the_results": {"doubts": ["The program questioned the state or energy of the lone adatom in HSE06+D3(BJ) (dispersion_reference_change), the flat cluster in HSE06+D3(BJ) (dispersion_reference_change), the free atom in PBEsol (fractionally_occupied_shell) and the free atom in rev-vdW-DF2 (fractionally_occupied_shell)."]}, "run_times": ["relaxations with a learned potential, and not DFT, 5 runs (129 atoms): 1 to 34 s each on one shared H100.", "search for a cluster's structures on the learned potential PET-MAD-S v1.6.0 (129 atoms): 1,330 s on 8 vCPUs (AMD EPYC).", "search for a cluster's structures on the learned potential PET-OMat-S v1.0.0 (129 atoms): 793 s on 8 vCPUs (AMD EPYC).", "r²SCAN+rVV10 points of a first look at a cluster, in the DFT code, 8 runs (129 atoms): 68 to 296 s each on 8 vCPUs (AMD EPYC, Intel Xeon).", "r²SCAN+rVV10 points of a first look at a cluster (first steps chosen on PET-MAD-S v1.6.0, corrected to them), in the DFT code, 5 runs (129 atoms): 152 to 1,116 s each on 8 vCPUs (AMD EPYC, Intel Xeon).", "r²SCAN+rVV10 points of a first look at a cluster (first steps chosen on PET-OMat-S v1.0.0, corrected to them), in the DFT code, 5 runs (129 atoms): 94 to 373 s each on 8 vCPUs (AMD EPYC, AMD EPYC 9755, Intel Xeon).", "r²SCAN+rVV10 points that relax a cluster (first steps chosen on PET-OMat-S v1.0.0, corrected to them), in the DFT code (129 atoms): 48 s on 8 vCPUs (Intel Xeon).", "r²SCAN+rVV10 points that relax a cluster (first steps chosen on PET-MAD-S v1.6.0, corrected to them), in the DFT code (129 atoms): 188 s on 8 vCPUs (AMD EPYC).", "r²SCAN+rVV10 points that relax a cluster, with the search for lower states (first steps chosen on PET-OMat-S v1.0.0, corrected to them), in the DFT code (129 atoms): 678 s on 16 vCPUs (Intel Xeon).", "r²SCAN+rVV10 points that relax a cluster, with the search for lower states (first steps chosen on PET-MAD-S v1.6.0, corrected to them), in the DFT code (129 atoms): 1,144 s on 16 vCPUs (Intel Xeon).", "PBEsol points that relax a cluster, with the search for lower states (first steps chosen on PET-OMat-S v1.0.0, corrected to them), in the DFT code (129 atoms): 105 s on 16 vCPUs (AMD EPYC).", "rev-vdW-DF2 points that relax a cluster, with the search for lower states (first steps chosen on PET-OMat-S v1.0.0, corrected to them), in the DFT code (129 atoms): 250 s on 16 vCPUs (AMD EPYC).", "HSE06+D3(BJ) single point of a cluster on its slab, with the search for lower states, in the DFT code, 2 runs (129 atoms): 44 to 62 s each on one H100.", "r²SCAN+rVV10 single points of a cluster lifted off its slab, with the search for lower states, in the DFT code, 2 runs (6 atoms): 320 to 462 s each on 8 vCPUs (AMD EPYC, Intel Xeon).", "PBEsol points that relax a cluster, with the search for lower states (first steps chosen on PET-MAD-S v1.6.0, corrected to them), in the DFT code (129 atoms): 221 s on 16 vCPUs (AMD EPYC).", "rev-vdW-DF2 points that relax a cluster, with the search for lower states (first steps chosen on PET-MAD-S v1.6.0, corrected to them), in the DFT code (129 atoms): 318 s on 16 vCPUs (Intel Xeon)."]}